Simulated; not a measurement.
{"formula": "LiSr2ScSi2", "space_group": "Ibam", "property": "orbital make-up of the electronic states", "method": {"name": "r²SCAN, with Löwdin's projections of the states", "program": "our DFT code", "known_error": "In our tests on 61 crystals, our DFT code and VASP agreed within 0.05 eV on a centre and 1 point on a share nine times in ten, but another choice of orbitals often changes a share by 10 to 60% of itself, and typically moves a centre by 0.1 eV, or by 0.3 for an early metal's d and 0.7 for a metal's p."}, "notes": ["Our DFT code projects the states on free atoms' orbitals, made orthogonal by Löwdin's method, and our own script averages over energy, so counts and shares are approximate.", "A shell's centre is the mean energy of the middle 80% of its filled states, over all its element's atoms, and its marks are the means around their 10% and 90% points. Its count includes its share of the bonds, so a formally empty shell has one too.", "Energies are from the valence-band top, and states are counted down to −17 eV. A shell may have gaps between its marks, so its centre is a mean and needn't be a level. Weight in a distant band can pull a mark far out, and the centre too.", "The shares of the highest filled and the lowest empty state are means over any states that are degenerate with them. Those within 0.3 eV can differ, since a flatter band nearby can outweigh that state.", "The rest of the states lies in shells that aren't named, such as most elements' outer s, or in no orbital, as between the atoms. Most metals' empty p shells aren't projected on, so their neighbours' counts and shares take in part of that weight.", "The empty d shell of Sr is projected on for the shares, and not for the counts.", "The d shells of Sr and Sc are wide enough to take in part of the neighbours' states, so their weight in the filled states can be too high.", "The remaining notes are on the crystal's structure and ground state.", "In an intermetallic compound, boride, carbide or silicide of a transition metal, the gap in r²SCAN can be too wide as well as too narrow."], "values": {"filled_shells": {"Sc 3d": {"electrons_per_atom": 1.8, "centre_eV": -1.38, "lower_mark_eV": -4.6, "upper_mark_eV": -0.7}, "Si 3p": {"electrons_per_atom": 4.1, "centre_eV": -1.34, "lower_mark_eV": -2.5, "upper_mark_eV": -0.7}}, "shares_within_0.3_eV_of_the_valence_band_top_percent": {"Si 3p": 66, "Sr 4d": 21, "Sc 3d": 7, "the rest": 6}, "shares_within_0.3_eV_of_the_conduction_band_bottom_percent": {"Sr 4d": 43, "Sc 3d": 37, "Si 3p": 5, "the rest": 14}, "shares_of_the_highest_filled_state_percent": {"Si 3p": 74, "Sr 4d": 22, "the rest": 4}, "shares_of_the_lowest_empty_state_percent": {"Sr 4d": 67, "Sc 3d": 25, "the rest": 7}}, "structure": {"cell": {"a": 6.577, "b": 14.423, "c": 6.604}, "sites": [["Li", "4a", 0, 0, 0.25], ["Sr", "8j", 0.2169, 0.1702, 0], ["Sc", "4b", 0.5, 0, 0.25], ["Si", "8j", 0.237, 0.396, 0]], "relaxed_in": "r²SCAN", "starting_structure": "a guess, made by putting other elements into another crystal's structure, and relaxing or resizing it with learned potentials"}, "ground_state": {"method": "r²SCAN", "program": "our DFT code", "energy_above_hull_meV_per_atom": 0, "magnetic_order": "none"}, "run_times": {"this_property": ["Our DFT code, r²SCAN single point with density of states, 2 runs (12 atoms, 5×5×5 k-mesh, 10×10×10 k-mesh for the density of states): 20 to 41 s each on 16 vCPUs (Intel Xeon).", "Of these, the runs added for the analysis of the shells (methods run: r²SCAN) used 5.3 vCPU-minutes.", "Of these, the runs added for the analysis of the band edges (methods run: r²SCAN) used 11 vCPU-minutes.", "A calculation may also rest on runs that weren't added for it."]}}